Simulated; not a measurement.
{"material": "I4₁md TaP(001) on R3m MoS₂(0001)", "family": "metals on semiconductors and insulators", "design": {"substrate": "MoS2 R3m", "film": "TaP", "fit": 1}, "method": "One abrupt interface between two stoichiometric slabs in vacuum, at 0 K, with the film strained to the substrate. The bulk runs that line the slabs up are on that build too, but HSE06's edges are from an earlier one, and keep the places that they have there against the middle of r²SCAN+rVV10's gap. Indices are on the axes of each space group's standard setting. Each crystal was relaxed beforehand in r²SCAN+rVV10 in VASP. The learned potential PET-MAD ranked its faces and endings, and with D3 chose the arrangement, and but for magnetic metals and some other magnets set the film's thinning and inner displacements and each slab's far face, which DFT holds as they are. On earlier builds of our DFT code (PAW, 480 eV, dipole correction), r²SCAN+rVV10 first relaxed up to 6 Å on each side of the interface, and the same atoms of each slab alone, for up to three pairs of endings. The reported pair is the one that then had the highest work of separation less the cost of its two cuts, which is the potential's less what the bare slabs gain in DFT. The (001) of TaP is cut with its metal outermost. Wherever its bare slab's outer plane isn't yet wholly of P, the method starts that slab again with its outer bilayer slid and turned over, so that each Ta lies over an atom of P in the next bilayer, and each P over one of Ta. The film is then joined to the substrate again. PET-MAD, with D3, tries 48 placings of the two relaxed slabs as rigid bodies, and r²SCAN+rVV10 relaxes the best. That cell ends within 0.05 J/m² of the first, so the first is reported. In the reported joined cell, TaP's outer plane is still wholly of Ta. The other bare slab is the search's own, and may not be its lowest. Band edges are those of the unstrained bulk crystals in HSE06, plus any spin–orbit shift, lined up by the atoms' potentials in each slab's middle, and followed to the interface along any field there. The spin–orbit shifts of MoS₂ are from r²SCAN in VASP.", "check_against_measurements": {"summary": "The barriers were compared with published measurements on 249 pairs, whatever face was measured and with a pair's two barriers related by its measured gap, and were 0.45 eV off for electrons and 0.53 for holes (root mean square), with the largest misses on wide gaps. Their differences between two substrates under one metal beat predicting none, though for electrons only narrowly without the gaps of over 5 eV, but those between two metals on one substrate didn't: they were 0.44 eV off against 0.38, though 70% of those measured at 0.2 eV or more had the right sign. The works were compared with those of 62 pairs, mostly from liquid drops on ceramics or glass and then raised by 28% (the median by which the solid metals' calculated surface energies exceed their liquids' measured surface tensions), and were 0.76 J/m² too high on average, most of all on nitrides, SiC and diamond, and their differences were worse than predicting none (1.04 against 0.54 J/m²). The dipole is unchecked. Where two metals' barriers were calculated to differ by 0.65 eV or more, the measured difference was typically a third of that, so a ranking of metals is the calculation's, and may not hold in real contacts. The 25 electron barriers that were calculated at 0.6 eV or less, with 1.5 eV or more for holes, were 0.5 eV too low on average. About a fifth of the library was added after this comparison: most of its magnets, ordered alloys and semimetals, every crystal of over 24 atoms, and those with Pr, Nd or a noble gas. Eleven electron barriers with those metals, seven of them Cr's, were then 0.77 eV off, or 0.43 without Cr on BN, which was 2.2 eV too low. Three more were stopped unfinished.", "properties": {"electron barrier": {"bar": "missed, with an error in a change of substrate of 0.63 eV, against a bar of 0.40 and 1.31 for predicting no change", "least_change_taken_as_resolved": "0.65 eV"}, "hole barrier": {"bar": "missed, with an error in a change of substrate of 0.80 eV, against a bar of 0.40 and 1.71 for predicting no change", "least_change_taken_as_resolved": "0.8 eV"}}, "failed": {"a barrier's change between two metals on one substrate": "an error of 0.44 eV, against a bar of 0.40 and 0.38 for predicting no change", "work of separation": "an error in a change of 1.04 J/m², against a bar of 0.45 and 0.54 for predicting no change"}}, "known_limit": "Against measurements of liquid metals on crystals with a gap, this method's works of separation did worse than predicting no change. They are those of ideal, clean faces, and can be many times the measured ones, above all on diamond, SiC and nitrides. Our DFT code often warns that a k-mesh, which is shifted off Γ, lacks the crystal's symmetry. For 107 bulk crystals with that warning, the HSE06 gaps were within 0.1 eV of VASP's. Its effect on the slabs is untested.", "warnings": ["Nothing tests how far the two crystals would react in time, or whether this interface could be grown. Other faces, endings or oxygen contents can give very different values."], "caution": "Some of these results are doubtful; see the notes after them.", "substrate": {"formula": "MoS2", "space_group": "R3m", "lattice_lengths_A": [3.178, 3.178, 18.608], "face": "(0001)", "cells_in_the_ending": 1, "outer_planes_before_relaxing": "S, Mo at 1.6 Å", "on_the_relaxed_bare_face": "each element's outermost atom lies at a depth of 0.0 Å for S and 1.6 Å for Mo", "hse06_gap_eV": 1.41, "r2scan_rvv10_gap_without_spin_orbit_coupling_eV": 1.02, "spin_orbit_coupling_included": true, "bare_ionisation_energy_eV": 5.74, "bare_electron_affinity_eV": 4.32}, "film": {"formula": "TaP", "space_group": "I4_1md", "lattice_lengths_A": [3.318, 3.318, 11.35], "face": "(001)", "cells_in_the_ending": 1, "outer_planes_before_relaxing": "Ta, P at 0.9 Å, Ta at 2.8 Å", "on_the_relaxed_bare_face": "each element's outermost atom lies at a depth of 0.0 Å for P and 0.9 Å for Ta", "note": "The lattice lengths are the unstrained crystal's, and the bare levels the strained film's.", "bare_work_function_eV": 4.44}, "fit": "5 cells of TaP(001) on 6 of MoS₂(0001), with [010] along [1-210], in 52.5 Å² and 122 atoms; the film is strained by −0.5% and −4.2% in the plane and +2.4% along its normal", "values": {"electron_barrier_eV": null, "hole_barrier_eV": null, "work_of_separation_J_per_m2": 0.49, "shortest_distance_across_A": null, "interface_dipole_eV": null}, "standard_errors": {}, "definitions": {"electron_barrier_eV": "The substrate's conduction edge less the Fermi level.", "hole_barrier_eV": "The Fermi level less the substrate's valence edge.", "work_of_separation_J_per_m2": "The energy to part the interface into two relaxed slabs, with the film still strained.", "shortest_distance_across_A": "The shortest distance between an atom of the substrate and one of the film.", "interface_dipole_eV": "How far joining raises the film's levels against the substrate's, from where a common vacuum level puts them."}, "search": ["the learned potential PET-MAD, with D3's dispersion, relaxed 32 placings, and has a work of separation of 2.29 J/m² for this one, against its own bare slabs", "MoS₂ ends, before relaxing and in one cell of its face, in S, Mo at 1.6 Å", "TaP ends, before relaxing and in one cell of its face, in Ta, P at 0.9 Å, Ta at 2.8 Å"], "other_endings": [], "bonding": null, "structure": {"cell_A": [[3.178, 0.0, 0.0], [0.0, 16.511, 0.0], [0.0, 0.0, 50.4]], "symbols": "S Mo S S Mo S S Mo S S Mo S S Mo S S Mo S S Mo S S Mo S S Mo S S Mo S S Mo S S Mo S S Mo S S Mo S S Mo S S Mo S S Mo S S Mo S S Mo S S Mo S S Mo S S Mo S S Mo S S Mo S P Ta P Ta P Ta P Ta P Ta P Ta P Ta P Ta P Ta P Ta P Ta P Ta P Ta P Ta P Ta P Ta P Ta P Ta P Ta P Ta P Ta P Ta P Ta P Ta P Ta", "substrate_atoms": 72, "positions_from_the_learned_potential_A": [[1.59, 0.93, 7.05], [1.59, 2.76, 8.6], [1.59, 0.93, 10.15], [3.18, 0.0, 13.19], [3.18, 1.83, 14.74], [0.0, 0.0, 16.3], [-0.0, 1.83, 19.39], [1.59, 0.92, 20.95], [0.0, 1.83, 22.5], [1.61, 0.88, 25.58], [1.61, 2.75, 27.08], [1.62, 0.98, 28.85], [3.18, 3.68, 7.05], [3.18, 5.51, 8.6], [3.18, 3.68, 10.15], [1.59, 2.75, 13.19], [1.59, 4.59, 14.74], [1.59, 2.75, 16.3], [1.59, 4.59, 19.39], [3.18, 3.67, 20.95], [1.59, 4.59, 22.5], [0.02, 3.65, 25.5], [0.01, 5.54, 26.97], [0.02, 3.76, 28.61], [1.59, 6.43, 7.05], [1.59, 8.26, 8.6], [1.59, 6.43, 10.15], [-0.0, 5.5, 13.19], [3.18, 7.34, 14.74], [0.0, 5.5, 16.3], [-0.0, 7.34, 19.39], [1.59, 6.42, 20.95], [0.0, 7.34, 22.5], [1.6, 6.43, 25.42], [1.61, 8.28, 26.97], [1.59, 6.5, 28.6], [3.18, 9.18, 7.05], [3.18, 11.02, 8.6], [3.18, 9.18, 10.15], [1.59, 8.26, 13.19], [1.59, 10.09, 14.74], [1.59, 8.26, 16.3], [1.59, 10.09, 19.39], [3.18, 9.17, 20.95], [1.59, 10.09, 22.5], [0.02, 9.18, 25.43], [0.02, 10.95, 27.02], [0.02, 9.09, 28.69], [1.59, 11.93, 7.05], [1.59, 13.77, 8.6], [1.59, 11.93, 10.15], [-0.0, 11.01, 13.19], [3.18, 12.84, 14.74], [0.0, 11.01, 16.3], [-0.0, 12.84, 19.39], [1.59, 11.92, 20.95], [0.0, 12.84, 22.5], [1.61, 11.89, 25.48], [1.61, 13.72, 27.01], [1.61, 11.88, 28.68], [3.18, 14.69, 7.05], [3.18, 0.01, 8.6], [3.18, 14.69, 10.15], [1.59, 13.76, 13.19], [1.59, 15.59, 14.74], [1.59, 13.76, 16.3], [1.59, 15.59, 19.39], [3.18, 14.68, 20.95], [1.59, 15.59, 22.5], [0.02, 14.69, 25.51], [0.02, 16.49, 27.11], [0.03, 14.59, 28.62], [1.64, 12.47, 43.35], [0.05, 14.12, 42.38], [0.05, 12.47, 40.45], [1.64, 14.13, 39.45], [0.05, 14.14, 37.54], [1.64, 12.48, 36.55], [1.63, 14.12, 34.66], [0.04, 12.46, 33.68], [1.63, 12.45, 31.74], [0.04, 10.9, 30.56], [1.64, 9.17, 43.35], [0.05, 10.82, 42.38], [0.05, 9.17, 40.45], [1.64, 10.82, 39.45], [0.05, 10.83, 37.54], [1.64, 9.18, 36.55], [1.63, 10.81, 34.64], [0.04, 9.19, 33.6], [1.63, 9.22, 31.64], [0.05, 7.5, 30.74], [1.64, 5.87, 43.35], [0.05, 7.52, 42.38], [0.05, 5.87, 40.45], [1.64, 7.52, 39.45], [0.05, 7.53, 37.54], [1.64, 5.88, 36.55], [1.63, 7.56, 34.64], [0.04, 5.9, 33.71], [1.63, 5.91, 31.79], [0.04, 4.21, 30.98], [1.64, 2.57, 43.35], [0.05, 4.22, 42.38], [0.05, 2.57, 40.45], [1.64, 4.22, 39.45], [0.05, 4.23, 37.54], [1.64, 2.58, 36.55], [1.63, 4.24, 34.67], [0.04, 2.57, 33.72], [1.63, 2.57, 31.81], [0.04, 0.94, 30.87], [1.64, 15.77, 43.35], [0.05, 0.91, 42.38], [0.05, 15.78, 40.45], [1.64, 0.92, 39.45], [0.05, 0.93, 37.54], [1.64, 15.79, 36.55], [1.63, 0.93, 34.68], [0.04, 15.79, 33.72], [1.63, 15.82, 31.82], [0.04, 14.18, 30.98]], "relaxed_positions_A": [[1.59, 0.93, 7.05], [1.59, 2.76, 8.6], [1.59, 0.93, 10.15], [3.18, 0.0, 13.19], [3.18, 1.83, 14.74], [0.0, 0.0, 16.3], [0.0, 1.83, 19.39], [1.59, 0.92, 20.95], [0.0, 1.83, 22.5], [1.61, 0.9, 25.65], [1.61, 2.79, 27.11], [1.61, 1.06, 28.85], [3.18, 3.68, 7.05], [3.18, 5.51, 8.6], [3.18, 3.68, 10.15], [1.59, 2.75, 13.19], [1.59, 4.59, 14.74], [1.59, 2.75, 16.3], [1.59, 4.59, 19.39], [3.18, 3.67, 20.95], [1.59, 4.59, 22.5], [0.02, 3.71, 25.56], [0.01, 5.59, 27.08], [0.02, 3.77, 28.67], [1.59, 6.43, 7.05], [1.59, 8.26, 8.6], [1.59, 6.43, 10.15], [0.0, 5.5, 13.19], [3.18, 7.34, 14.74], [0.0, 5.5, 16.3], [0.0, 7.34, 19.39], [1.59, 6.42, 20.95], [0.0, 7.34, 22.5], [1.6, 6.43, 25.51], [1.6, 8.27, 27.05], [1.6, 6.55, 28.78], [3.18, 9.18, 7.05], [3.18, 11.02, 8.6], [3.18, 9.18, 10.15], [1.59, 8.26, 13.19], [1.59, 10.09, 14.74], [1.59, 8.26, 16.3], [1.59, 10.09, 19.39], [3.18, 9.17, 20.95], [1.59, 10.09, 22.5], [0.02, 9.19, 25.5], [0.02, 11.03, 27.05], [0.02, 9.15, 28.65], [1.59, 11.93, 7.05], [1.59, 13.77, 8.6], [1.59, 11.93, 10.15], [0.0, 11.01, 13.19], [3.18, 12.84, 14.74], [0.0, 11.01, 16.3], [0.0, 12.84, 19.39], [1.59, 11.92, 20.95], [0.0, 12.84, 22.5], [1.61, 11.93, 25.5], [1.61, 13.72, 27.07], [1.61, 11.91, 28.74], [3.18, 14.69, 7.05], [3.18, 0.01, 8.6], [3.18, 14.69, 10.15], [1.59, 13.76, 13.19], [1.59, 15.59, 14.74], [1.59, 13.76, 16.3], [1.59, 15.59, 19.39], [3.18, 14.68, 20.95], [1.59, 15.59, 22.5], [0.02, 14.73, 25.58], [0.02, 16.53, 27.2], [0.02, 14.61, 28.68], [1.62, 12.43, 43.45], [0.03, 14.08, 42.47], [0.03, 12.43, 40.54], [1.62, 14.08, 39.54], [0.03, 14.09, 37.63], [1.62, 12.44, 36.64], [1.61, 14.08, 34.74], [0.03, 12.41, 33.76], [1.61, 12.41, 31.84], [0.02, 10.9, 30.64], [1.62, 9.12, 43.45], [0.03, 10.77, 42.47], [0.03, 9.13, 40.54], [1.62, 10.78, 39.54], [0.03, 10.79, 37.63], [1.62, 9.14, 36.64], [1.61, 10.75, 34.73], [0.03, 9.14, 33.64], [1.61, 9.15, 31.66], [0.03, 7.37, 30.8], [1.62, 5.82, 43.45], [0.03, 7.47, 42.47], [0.03, 5.82, 40.54], [1.62, 7.48, 39.54], [0.03, 7.49, 37.63], [1.62, 5.83, 36.64], [1.61, 7.53, 34.73], [0.03, 5.86, 33.8], [1.62, 5.83, 31.9], [0.03, 4.19, 31.04], [1.62, 2.52, 43.45], [0.03, 4.17, 42.47], [0.03, 2.52, 40.54], [1.62, 4.17, 39.54], [0.03, 4.18, 37.63], [1.62, 2.53, 36.64], [1.61, 4.18, 34.75], [0.03, 2.52, 33.76], [1.61, 2.51, 31.85], [0.02, 0.88, 30.84], [1.62, 15.73, 43.45], [0.03, 0.87, 42.47], [0.03, 15.73, 40.54], [1.62, 0.87, 39.54], [0.03, 0.88, 37.63], [1.62, 15.74, 36.64], [1.61, 0.88, 34.75], [0.03, 15.74, 33.76], [1.61, 15.76, 31.85], [0.03, 14.09, 31.03]], "largest_force_eV_per_A": 0.02}, "notes_on_the_results": {"warnings": ["TaP has few states at its Fermi level, which its faces, strain or doping can therefore move, and it's calculated without spin–orbit coupling.", "Alone, the slab of TaP has rearranged, moving an atom of Ta by 2.0 Å. Its bare levels are that slab's, and the work is measured against it.", "The new slab is one more start, and not a search of the face's reconstructions, and the second joined cell is one more placing. A lower joined cell would have a higher work, and could have another line-up and dipole. The comparison with measurements had each search's own bare slabs and joined cell, so it doesn't test a work that is found this way.", "The two joined cells are within 0.15 J/m² of each other, so either may form."], "why_null": "Values of electron_barrier_eV, hole_barrier_eV, shortest_distance_across_A, interface_dipole_eV and bonding that aren't known to be sound are left out."}, "run_times": ["structure search with the learned potential PET-MAD and D3 (122 atoms): 97 s on 16 vCPUs (Intel Xeon).", "r²SCAN+rVV10 potentials and edges of a bulk crystal in our DFT code (3 atoms): 9 s on 16 vCPUs (AMD EPYC).", "HSE06 band edges of a bulk crystal in our DFT code (3 atoms): 17 s on 16 vCPUs (AMD EPYC).", "r²SCAN+rVV10 relaxation of a slab in our DFT code, 3 runs (50 to 122 atoms): 62 to 777 s each on 16 vCPUs (AMD EPYC, Intel Xeon).", "r²SCAN+rVV10 single point of a slab in our DFT code (122 atoms): 493 s on 60 vCPUs (Intel Xeon).", "r²SCAN+rVV10 single point of a slab in our DFT code, 2 runs (50 to 72 atoms): 196 to 284 s each on 16 vCPUs (Intel Xeon).", "r²SCAN+rVV10 single point of a slab in our DFT code, 2 runs (122 atoms): 325 to 424 s each on 60 vCPUs (AMD EPYC).", "r²SCAN+rVV10 single point of a slab in our DFT code (72 atoms): 132 s on 32 vCPUs (AMD EPYC).", "r²SCAN+rVV10 single point of a slab in our DFT code, 2 runs (50 atoms): 156 to 174 s each on 16 vCPUs (Intel Xeon).", "potentials and band edges of a bulk crystal in our DFT code, in r²SCAN+rVV10 (3 atoms): 7 s on 16 vCPUs (Intel Xeon).", "r²SCAN+rVV10 relaxation of a slab in our DFT code (50 atoms): 125 s on 8 vCPUs (AMD EPYC).", "search of a film's placings with the learned potential PET-MAD and D3 (122 atoms): 46 s on 16 vCPUs (Intel Xeon).", "r²SCAN+rVV10 relaxation of a slab in our DFT code (122 atoms): 109 s on 32 vCPUs (AMD EPYC).", "HSE06 band edges of MoS₂, at listed points and over the zone, in our DFT code (3 atoms): 16 s on 16 vCPUs (AMD EPYC)."]}